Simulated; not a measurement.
{"material": "amorphous Si₁₀Ge₈Ga₇Te₇₅", "family": "chalcogenide glasses", "design": {"Ge": 8, "As": 0, "Sb": 0, "Si": 10, "Ga": 7, "chalcogens": {"Te": 100}}, "nominal_atomic_percent": {"Si": 10, "Ge": 8, "Ga": 7, "Te": 75.0}, "method": "One small cell of this glass, which a learned potential quenched from the melt. r²SCAN-D3 in the DFT code relaxed the atoms without spin, in a cell whose volume the potential had set, and HSE06 was run on the result. A gap lies between a cell's highest filled and lowest empty levels at Γ. The gap without tail states leaves about four orbitals per hundred atoms out of each band. The formation energy is from the elements' crystals, with no correction. The quench is many orders of magnitude faster than any real melt's, and the glass has no hydrogen or pores, so a deposited film may be denser or lighter. This composition may crystallise or unmix when it is really melted. In tests r²SCAN-D3 lowered the potential's resting cells by 20 to 75 meV/atom, so the potential's structures are approximate.", "check_against_measurements": "None of these values has been checked against measurements.", "atoms_in_the_cell": {"Ga": 6, "Ge": 6, "Si": 8, "Te": 60}, "shows_crystalline_order": false, "formation_energy_ev_per_atom": -0.002, "r2scan_gap_ev": 0.255, "r2scan_gap_without_tail_states_ev": 0.969, "hse06_gap_ev": 0.39, "hse06_gap_without_tail_states_ev": 1.326, "relaxation": {"converged": true, "steps": 22, "energy_change_ev": -3.132, "largest_force_left_ev_per_angstrom": 0.059}, "structure_from_the_learned_potential": {"cubic_cell_side_angstrom": 14.175, "positions_angstrom": {"Ga": [[4.792, 14.029, 5.033], [5.579, 9.352, 1.71], [12.706, 14.006, 2.596], [13.954, 3.649, 10.014], [9.157, 11.692, 5.876], [11.77, 10.331, 1.682]], "Ge": [[0.431, 10.172, 8.663], [3.808, 8.043, 4.477], [12.108, 6.558, 3.059], [8.92, 1.397, 11.174], [2.557, 12.774, 10.249], [5.142, 6.266, 3.342]], "Si": [[7.761, 0.142, 8.057], [7.321, 2.703, 0.17], [2.891, 1.873, 7.884], [12.1, 8.894, 12.367], [10.899, 3.05, 1.731], [5.398, 5.975, 14.118], [1.943, 0.343, 1.243], [13.209, 7.32, 10.922]], "Te": [[3.549, 1.347, 13.764], [6.559, 5.044, 5.143], [4.767, 7.854, 12.521], [10.349, 11.786, 14.158], [3.418, 7.639, 7.013], [13.829, 7.128, 4.952], [9.52, 0.093, 6.275], [1.342, 6.973, 11.908], [11.47, 1.225, 12.109], [6.084, 4.09, 12.598], [1.528, 8.601, 3.286], [4.371, 1.969, 9.934], [8.04, 7.23, 5.975], [2.703, 10.262, 7.333], [10.342, 8.494, 2.867], [2.903, 12.307, 1.994], [1.765, 2.203, 2.978], [13.769, 1.396, 4.424], [3.677, 5.012, 1.55], [9.354, 4.22, 0.138], [9.848, 7.821, 12.844], [8.638, 11.433, 3.313], [9.773, 3.576, 7.588], [6.635, 13.887, 3.158], [7.634, 0.452, 13.335], [1.09, 10.761, 11.111], [13.658, 9.234, 0.183], [1.118, 3.694, 7.713], [6.597, 7.525, 10.178], [11.605, 11.294, 11.733], [1.847, 13.704, 7.845], [7.265, 10.568, 7.362], [10.835, 4.399, 3.905], [2.478, 12.799, 4.693], [13.156, 3.244, 0.583], [3.187, 8.793, 0.74], [7.067, 7.107, 1.589], [5.43, 10.06, 4.198], [12.04, 5.21, 6.672], [13.375, 6.017, 0.822], [12.919, 11.635, 3.599], [12.907, 11.873, 7.611], [10.244, 0.698, 2.288], [12.819, 1.24, 9.778], [4.265, 2.315, 5.789], [1.87, 0.82, 11.569], [6.729, 11.12, 0.184], [1.572, 4.222, 11.862], [6.112, 2.408, 2.391], [13.894, 13.958, 0.235], [5.054, 12.101, 10.607], [8.807, 6.117, 8.394], [4.306, 11.834, 13.289], [5.684, 12.92, 7.36], [13.534, 7.799, 8.486], [7.011, 2.487, 8.685], [8.523, 9.32, 10.918], [10.99, 10.066, 6.86], [8.869, 13.161, 9.981], [11.918, 5.182, 10.779]]}}, "structure_relaxed_by_dft": {"cubic_cell_side_angstrom": 14.175, "positions_angstrom": {"Ga": [[4.962, 13.959, 5.144], [5.731, 9.436, 1.48], [12.865, 14.067, 2.7], [13.882, 3.657, 10.114], [9.247, 11.779, 5.855], [11.701, 10.475, 1.768]], "Ge": [[0.257, 10.048, 8.515], [3.623, 8.067, 4.29], [12.217, 6.768, 2.937], [8.871, 0.939, 11.286], [2.353, 12.685, 10.387], [4.796, 6.267, 2.984]], "Si": [[7.97, 0.031, 8.22], [7.225, 2.884, 0.2], [2.783, 1.755, 8.118], [12.03, 8.869, 12.513], [11.034, 3.048, 1.809], [5.412, 6.239, 13.668], [2.076, 0.521, 1.428], [13.131, 7.331, 10.984]], "Te": [[3.769, 1.635, 14.081], [5.969, 5.126, 5.154], [5.143, 7.938, 11.817], [10.119, 11.793, 0.085], [3.302, 7.398, 6.825], [14.03, 6.946, 4.832], [9.705, 0.135, 6.443], [1.407, 6.939, 11.617], [11.207, 1.621, 12.179], [6.243, 4.205, 12.465], [1.317, 8.843, 3.43], [4.124, 1.736, 10.249], [7.717, 7.253, 5.501], [2.742, 9.967, 7.535], [10.323, 8.538, 2.934], [2.708, 12.341, 2.227], [2.084, 2.272, 3.224], [0.056, 1.195, 4.674], [3.228, 5.863, 0.755], [9.358, 4.224, 0.324], [9.828, 7.785, 13.075], [8.298, 11.682, 3.439], [9.898, 3.603, 7.353], [6.742, 14.086, 3.22], [7.478, 0.568, 13.455], [0.857, 10.66, 11.023], [13.573, 9.367, 0.277], [1.191, 3.692, 7.833], [7.117, 7.069, 9.982], [11.433, 11.27, 11.869], [1.64, 13.62, 8.012], [7.52, 10.708, 7.539], [10.706, 4.709, 3.793], [2.633, 12.73, 4.914], [13.272, 3.375, 0.808], [3.408, 9.091, 0.228], [6.913, 7.019, 1.489], [5.547, 9.828, 4.078], [12.363, 3.725, 5.815], [13.19, 6.208, 0.581], [12.785, 11.752, 3.753], [12.495, 11.74, 7.897], [10.412, 0.807, 2.613], [12.722, 1.279, 9.927], [4.638, 2.112, 6.428], [1.954, 0.825, 11.733], [6.963, 11.177, 14.123], [1.349, 4.21, 12.102], [5.546, 2.707, 2.117], [14.05, 0.041, 0.311], [4.825, 11.925, 10.771], [9.586, 6.312, 7.463], [4.177, 11.796, 13.469], [5.811, 12.944, 7.533], [13.25, 7.756, 8.507], [7.581, 2.302, 9.32], [8.972, 8.963, 10.69], [10.993, 9.901, 6.448], [8.663, 12.751, 10.156], [11.815, 5.235, 10.627]]}}, "run_times": ["a learned potential's quench at 0.5 K/ps in LAMMPS, 4 melts to a run, 4 runs (400 atoms): 5,703 to 6,991 s each on 4 vCPUs (AMD EPYC).", "a learned potential's quench of 6 small cells in LAMMPS (80 atoms): 250 s on 4 vCPUs (AMD EPYC).", "r²SCAN-D3 relaxation, 6 runs (78 to 82 atoms): 161 to 599 s each on 16 vCPUs (AMD EPYC, Intel Xeon).", "r²SCAN-D3 single point, 6 runs (78 to 82 atoms): 8 to 19 s each on 16 vCPUs (AMD EPYC, Intel Xeon).", "HSE06 single point, 6 runs (78 to 82 atoms): 34 to 101 s each on 16 vCPUs (AMD EPYC, Intel Xeon)."]}